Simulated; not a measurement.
{"material": "Pm-3m SrHg(100) on P2₁/c HfO₂(111)", "family": "metals on semiconductors and insulators", "design": {"substrate": "HfO2", "film": "SrHg", "fit": 1}, "method": "One abrupt interface between two stoichiometric slabs in vacuum, at 0 K, with the film strained to the substrate. Indices are on the axes of each space group's standard setting. Each crystal was relaxed beforehand in r²SCAN+rVV10 in VASP. The learned potential PET-MAD ranked its faces and endings, and with D3 chose the arrangement, and but for magnetic metals and some other magnets set the film's thinning and inner displacements and each slab's far face, which DFT holds as they are. r²SCAN+rVV10 in our DFT code (PAW, 480 eV, dipole correction) relaxed up to 6 Å on each side of the interface, and the same atoms of each slab alone, for up to three pairs of endings. The values are those of the pair with the highest work of separation less the cost of its two cuts, which is the potential's less what the bare slabs gain in DFT. Band edges are those of the unstrained bulk crystals in HSE06, plus any spin–orbit shift from r²SCAN in VASP, lined up by the atoms' potentials in each slab's middle, and followed to the interface along any field there.", "check_against_measurements": {"summary": "The barriers were compared with published measurements on 249 pairs, whatever face was measured and with a pair's two barriers related by its measured gap, and were 0.45 eV off for electrons and 0.53 for holes (root mean square), with the largest misses on wide gaps. Their differences between two substrates under one metal beat predicting none, though for electrons only narrowly without the gaps of over 5 eV, but those between two metals on one substrate didn't: they were 0.44 eV off against 0.38, though 70% of those measured at 0.2 eV or more had the right sign. The works were compared with those of 62 pairs, mostly from liquid drops on ceramics or glass and then raised by 28% (the median by which the solid metals' calculated surface energies exceed their liquids' measured surface tensions), and were 0.76 J/m² too high on average, most of all on nitrides, SiC and diamond, and their differences were worse than predicting none (1.04 against 0.54 J/m²). The dipole is unchecked. Where two metals' barriers were calculated to differ by 0.65 eV or more, the measured difference was typically a third of that, so a ranking of metals is the calculation's, and may not hold in real contacts. The 25 electron barriers that were calculated at 0.6 eV or less, with 1.5 eV or more for holes, were 0.5 eV too low on average. About a fifth of the library was added after this comparison: most of its magnets, ordered alloys and semimetals, every crystal of over 24 atoms, and those with Pr, Nd or a noble gas. Eleven electron barriers with those metals, seven of them Cr's, were then 0.77 eV off, or 0.43 without Cr on BN, which was 2.2 eV too low. Three more were stopped unfinished.", "properties": {"electron barrier": {"bar": "missed, with an error in a change of substrate of 0.63 eV, against a bar of 0.40 and 1.31 for predicting no change", "least_change_taken_as_resolved": "0.65 eV"}, "hole barrier": {"bar": "missed, with an error in a change of substrate of 0.80 eV, against a bar of 0.40 and 1.71 for predicting no change", "least_change_taken_as_resolved": "0.8 eV"}}, "failed": {"a barrier's change between two metals on one substrate": "an error of 0.44 eV, against a bar of 0.40 and 0.38 for predicting no change", "work of separation": "an error in a change of 1.04 J/m², against a bar of 0.45 and 0.54 for predicting no change"}}, "known_limit": "Against measurements of liquid metals on crystals with a gap, this method's works of separation did worse than predicting no change. They are those of ideal, clean faces, and can be many times the measured ones, above all on diamond, SiC and nitrides.", "warnings": ["Nothing tests how far the two crystals would react in time, or whether this interface could be grown. Other faces, endings or oxygen contents can give very different values."], "substrate": {"formula": "HfO2", "space_group": "P2_1/c", "lattice_lengths_A": [5.093, 5.17, 5.267], "face": "(111)", "cells_in_the_ending": 1, "outer_planes_before_relaxing": "O₂, O₂ at 0.6 Å, Hf₃ at 1.1 Å, Hf at 1.3 Å", "on_the_relaxed_bare_face": "each element's outermost atom lies at a depth of 0.0 Å for O and 0.9 Å for Hf", "hse06_gap_eV": 5.67, "r2scan_rvv10_gap_without_spin_orbit_coupling_eV": 4.57, "spin_orbit_coupling_included": true, "bare_ionisation_energy_eV": 8.06, "bare_electron_affinity_eV": 2.4}, "film": {"formula": "SrHg", "space_group": "Pm-3m", "lattice_lengths_A": [3.949, 3.949, 3.949], "face": "(100)", "cells_in_the_ending": 1, "outer_planes_before_relaxing": "Sr, Hg at 2.0 Å", "on_the_relaxed_bare_face": "each element's outermost atom lies at a depth of 0.0 Å for Sr and 1.8 Å for Hg", "note": "The lattice lengths are the unstrained crystal's, and the bare levels the strained film's.", "bare_work_function_eV": 3.01}, "fit": "6 cells of SrHg(100) on 2 of HfO₂(111), with [010] along [10-1], in 97.4 Å² and 204 atoms; the film is strained by +4.2% and −0.1% in the plane and −1.7% along its normal", "values": {"electron_barrier_eV": 0.76, "hole_barrier_eV": 4.9, "work_of_separation_J_per_m2": 0.9, "shortest_distance_across_A": 2.37, "interface_dipole_eV": -0.15}, "standard_errors": {}, "definitions": {"electron_barrier_eV": "The substrate's conduction edge less the Fermi level.", "hole_barrier_eV": "The Fermi level less the substrate's valence edge.", "work_of_separation_J_per_m2": "The energy to part the interface into two relaxed slabs, with the film still strained.", "shortest_distance_across_A": "The shortest distance between an atom of the substrate and one of the film.", "interface_dipole_eV": "How far joining raises the film's levels against the substrate's, from where a common vacuum level puts them."}, "search": ["the learned potential PET-MAD, with D3's dispersion, relaxed 32 placings of 2 pairs of endings, and has a work of separation of 1.10 J/m² for this one", "HfO₂ ends, before relaxing and in one cell of its face, in O₂, O₂ at 0.6 Å, Hf₃ at 1.1 Å, Hf at 1.3 Å", "SrHg ends, before relaxing and in one cell of its face, in Sr, Hg at 2.0 Å"], "other_endings": ["in the same DFT with SrHg ending in Hg, Sr at 2.0 Å, which ranks 0.20 J/m² behind: electron barrier 1.61 eV, hole barrier 4.05 eV, dipole −0.11 eV and work of separation 0.70 J/m², with a bare work function of 3.90 eV for SrHg and Hg–O nearest across (its joined cell's furthest atom, of Sr, moved 0.96 Å; less sure, for a slab that may have changed form)"], "bonding": "shortest distance across 2.37 Å (Sr–O, the film's atom first); contacts within 1.17 times their covalent radii and 0.7 Å of both atoms' shortest: Sr–O 8.2 per nm² at 2.37–2.84 Å", "structure": {"cell_A": [[4.178, 6.707, 0.0], [-10.337, 6.707, 0.0], [0.0, 0.0, 44.8]], "symbols": "O O O O Hf Hf Hf Hf O O O O O O O O Hf Hf Hf Hf O O O O O O O O Hf Hf Hf Hf O O O O O O O O Hf Hf Hf Hf O O O O O O O O Hf Hf Hf Hf O O O O O O O O Hf Hf Hf Hf O O O O O O O O Hf Hf Hf Hf O O O O O O O O Hf Hf Hf Hf O O O O O O O O Hf Hf Hf Hf O O O O O O O O Hf Hf Hf Hf O O O O O O O O Hf Hf Hf Hf O O O O O O O O Hf Hf Hf Hf O O O O O O O O Hf Hf Hf Hf O O O O O O O O Hf Hf Hf Hf O O O O Hg Sr Hg Sr Hg Sr Hg Sr Hg Sr Hg Sr Hg Sr Hg Sr Hg Sr Hg Sr Hg Sr Hg Sr Hg Sr Hg Sr Hg Sr Hg Sr Hg Sr Hg Sr", "substrate_atoms": 168, "positions_from_the_learned_potential_A": [[-4.29, 8.12, 7.05], [-7.19, 8.81, 7.31], [-2.01, 6.27, 7.36], [1.47, 5.43, 7.56], [3.31, 6.42, 7.99], [-7.52, 6.84, 8.06], [-5.31, 9.34, 8.24], [1.73, 3.39, 8.32], [-6.69, 10.98, 8.64], [-0.32, 3.4, 8.69], [-5.61, 7.57, 9.17], [-8.55, 8.25, 9.3], [-0.54, 5.86, 9.83], [3.81, 6.52, 10.02], [1.66, 4.09, 10.25], [-5.29, 9.81, 10.44], [-0.35, 4.08, 10.76], [-6.78, 11.27, 10.88], [-8.84, 7.26, 11.04], [-4.97, 7.73, 11.16], [-0.0, 2.0, 11.48], [-6.95, 7.68, 11.68], [-1.89, 5.28, 11.89], [2.54, 5.98, 12.14], [-7.28, 10.24, 12.6], [0.25, 4.25, 12.85], [-5.04, 8.6, 13.08], [-8.91, 7.53, 13.26], [-7.01, 8.5, 13.63], [-0.06, 2.28, 13.71], [2.09, 4.95, 13.86], [-1.29, 5.45, 13.94], [0.61, 6.42, 14.3], [-6.34, 12.05, 14.48], [1.79, 2.99, 14.71], [-1.02, 3.71, 14.97], [-0.51, 1.23, 15.41], [-6.41, 8.66, 15.67], [-1.35, 6.31, 15.89], [2.04, 5.24, 16.07], [-6.4, 12.91, 16.44], [0.55, 6.7, 16.52], [-4.56, 9.37, 16.67], [-7.94, 9.86, 16.75], [-6.05, 10.83, 17.12], [0.42, 3.05, 17.3], [-4.86, 7.41, 17.52], [-7.68, 8.12, 17.78], [0.09, 5.65, 18.22], [-2.72, 6.36, 18.48], [2.33, 4.02, 18.71], [-4.62, 9.65, 18.89], [0.36, 3.91, 19.25], [-6.11, 11.11, 19.33], [-8.13, 7.07, 19.48], [-4.26, 7.56, 19.56], [0.72, 1.83, 19.93], [-6.23, 7.46, 20.11], [-1.18, 5.11, 20.34], [3.27, 5.83, 20.59], [-6.56, 10.09, 21.08], [0.95, 4.07, 21.35], [-4.32, 8.38, 21.55], [-8.21, 7.34, 21.76], [-6.31, 8.34, 22.0], [0.65, 2.1, 22.14], [2.8, 4.81, 22.28], [-0.59, 5.26, 22.38], [1.28, 6.25, 22.78], [-5.65, 11.9, 23.01], [-7.84, 9.55, 23.19], [-0.37, 3.5, 23.42], [0.32, 1.1, 23.96], [-5.67, 8.5, 24.03], [-0.62, 5.97, 24.54], [2.69, 5.07, 24.64], [-2.67, 5.99, 24.88], [1.26, 6.67, 24.9], [-0.69, 2.52, 25.14], [-7.24, 9.66, 25.16], [-5.36, 10.54, 25.71], [1.14, 2.98, 25.91], [-4.15, 7.22, 25.98], [-6.88, 7.97, 26.22], [-1.21, 1.41, 7.05], [0.07, 8.81, 7.31], [-9.27, 6.27, 7.36], [-5.79, 5.43, 7.56], [-3.95, 6.42, 7.99], [-0.26, 6.84, 8.06], [-2.23, 2.63, 8.24], [-1.34, 10.1, 8.32], [-3.61, 4.27, 8.64], [-3.4, 10.11, 8.69], [1.65, 7.57, 9.17], [-1.29, 8.25, 9.3], [-7.8, 5.86, 9.83], [-3.44, 6.52, 10.02], [-5.6, 4.09, 10.25], [-2.21, 3.1, 10.44], [-3.43, 10.79, 10.76], [-3.7, 4.56, 10.88], [-1.58, 7.26, 11.04], [2.29, 7.73, 11.16], [-3.08, 8.71, 11.48], [0.3, 7.68, 11.68], [-4.97, 11.99, 11.89], [-4.71, 5.98, 12.14], [-4.2, 3.53, 12.6], [-2.83, 10.95, 12.85], [-1.96, 1.9, 13.08], [-1.65, 7.53, 13.26], [0.25, 8.5, 13.63], [-3.14, 8.99, 13.71], [-5.16, 4.95, 13.86], [-4.37, 12.15, 13.94], [-6.65, 6.42, 14.3], [-3.26, 5.34, 14.48], [-1.29, 9.7, 14.71], [-4.1, 10.42, 14.97], [-3.59, 7.94, 15.41], [0.85, 8.66, 15.67], [-8.61, 6.31, 15.89], [-5.22, 5.24, 16.07], [-3.32, 6.2, 16.44], [-6.71, 6.7, 16.52], [-1.48, 2.66, 16.67], [-0.69, 9.86, 16.75], [-2.97, 4.12, 17.12], [-2.66, 9.75, 17.3], [2.4, 7.41, 17.52], [-0.42, 8.12, 17.78], [-7.17, 5.65, 18.22], [-5.8, 13.07, 18.48], [-4.93, 4.02, 18.71], [-1.54, 2.94, 18.89], [-2.72, 10.62, 19.25], [-3.03, 4.4, 19.33], [-0.88, 7.07, 19.48], [-1.18, 0.86, 19.56], [-2.36, 8.53, 19.93], [1.03, 7.46, 20.11], [-4.26, 11.82, 20.34], [-3.99, 5.83, 20.59], [-3.48, 3.37, 21.07], [-2.12, 10.78, 21.33], [-1.23, 1.66, 21.57], [-0.94, 7.33, 21.75], [0.96, 8.33, 22.01], [-2.43, 8.8, 22.1], [-4.48, 4.8, 22.26], [-7.86, 5.26, 22.37], [-6.0, 6.25, 22.75], [-2.58, 5.17, 22.99], [-0.6, 9.53, 23.16], [-3.43, 10.2, 23.39], [-2.79, 7.76, 23.88], [-2.6, 1.81, 24.06], [-7.87, 5.96, 24.57], [-4.61, 5.05, 24.58], [-5.74, 12.72, 24.93], [-5.98, 6.65, 24.86], [-3.77, 9.17, 25.07], [-4.22, 2.95, 25.11], [-2.45, 3.92, 25.74], [-1.98, 9.61, 25.95], [3.09, 7.28, 25.96], [0.31, 7.98, 26.21], [-6.7, 10.29, 37.75], [0.87, 3.03, 35.96], [-6.7, 10.3, 34.03], [0.92, 3.05, 32.17], [-6.58, 10.36, 30.16], [1.16, 2.99, 28.35], [-3.25, 8.05, 37.75], [-6.02, 7.5, 35.96], [-3.25, 8.06, 34.03], [-6.07, 7.5, 32.11], [-3.32, 8.12, 30.46], [-5.62, 7.5, 28.24], [0.19, 5.82, 37.75], [-2.57, 5.26, 35.96], [0.2, 5.83, 34.03], [-2.63, 5.3, 32.09], [0.08, 5.71, 30.08], [-2.52, 4.51, 28.21], [-8.79, 6.93, 37.75], [2.96, 6.38, 35.96], [-8.78, 6.95, 34.03], [2.98, 6.33, 32.13], [-8.8, 6.97, 30.19], [2.78, 6.77, 28.33], [-5.34, 4.7, 37.75], [-3.93, 10.85, 35.96], [-5.34, 4.71, 34.03], [-3.9, 10.88, 32.1], [-5.43, 4.6, 29.97], [-4.2, 11.22, 28.06], [-1.89, 2.46, 37.75], [-0.48, 8.62, 35.96], [-1.89, 2.48, 34.03], [-0.43, 8.6, 32.05], [-1.76, 2.46, 30.47], [-1.22, 8.29, 28.06]], "relaxed_positions_A": [[-4.29, 8.12, 7.05], [-7.19, 8.81, 7.31], [-2.01, 6.27, 7.36], [1.47, 5.43, 7.56], [3.31, 6.42, 7.99], [-7.52, 6.84, 8.06], [-5.31, 9.34, 8.24], [1.73, 3.39, 8.32], [-6.69, 10.98, 8.64], [-0.32, 3.4, 8.69], [-5.61, 7.57, 9.17], [-8.55, 8.25, 9.3], [-0.54, 5.86, 9.83], [3.81, 6.52, 10.02], [1.66, 4.09, 10.25], [-5.29, 9.81, 10.44], [-0.35, 4.08, 10.76], [-6.78, 11.27, 10.88], [-8.84, 7.26, 11.04], [-4.97, 7.73, 11.16], [-0.0, 2.0, 11.48], [-6.95, 7.68, 11.68], [-1.89, 5.28, 11.89], [2.54, 5.98, 12.14], [-7.28, 10.24, 12.6], [0.25, 4.25, 12.85], [-5.04, 8.6, 13.08], [-8.91, 7.53, 13.26], [-7.01, 8.5, 13.63], [-0.06, 2.28, 13.71], [2.09, 4.95, 13.86], [-1.29, 5.45, 13.94], [0.61, 6.42, 14.3], [-6.34, 12.05, 14.48], [1.79, 2.99, 14.71], [-1.02, 3.71, 14.97], [-0.51, 1.23, 15.41], [-6.41, 8.66, 15.67], [-1.35, 6.31, 15.89], [2.04, 5.24, 16.07], [-6.4, 12.91, 16.44], [0.55, 6.7, 16.52], [-4.56, 9.37, 16.67], [-7.94, 9.86, 16.75], [-6.05, 10.83, 17.12], [0.42, 3.05, 17.3], [-4.86, 7.41, 17.52], [-7.68, 8.12, 17.78], [0.09, 5.65, 18.22], [-2.72, 6.36, 18.48], [2.33, 4.02, 18.71], [-4.62, 9.65, 18.89], [0.36, 3.91, 19.25], [-6.11, 11.11, 19.33], [-8.13, 7.07, 19.48], [-4.26, 7.56, 19.56], [0.72, 1.83, 19.93], [-6.23, 7.46, 20.11], [-1.18, 5.11, 20.34], [3.27, 5.83, 20.59], [-6.58, 10.08, 21.03], [0.95, 4.08, 21.3], [-4.33, 8.44, 21.5], [-8.2, 7.36, 21.71], [-6.31, 8.34, 22.04], [0.66, 2.11, 22.16], [2.8, 4.79, 22.32], [-0.58, 5.27, 22.41], [1.31, 6.25, 22.76], [-5.64, 11.88, 22.96], [-7.83, 9.55, 23.19], [-0.33, 3.52, 23.42], [0.25, 1.06, 23.87], [-5.69, 8.48, 24.03], [-0.64, 6.08, 24.42], [2.72, 5.08, 24.56], [-2.66, 6.0, 24.89], [1.24, 6.65, 24.98], [-0.73, 2.5, 25.13], [-7.23, 9.68, 25.25], [-5.26, 10.57, 25.62], [1.11, 2.89, 25.84], [-4.13, 7.25, 25.91], [-6.85, 7.99, 26.23], [-1.21, 1.41, 7.05], [0.07, 8.81, 7.31], [-9.27, 6.27, 7.36], [-5.79, 5.43, 7.56], [-3.95, 6.42, 7.99], [-0.26, 6.84, 8.06], [-2.23, 2.63, 8.24], [-1.34, 10.1, 8.32], [-3.61, 4.27, 8.64], [-3.4, 10.11, 8.69], [1.65, 7.57, 9.17], [-1.29, 8.25, 9.3], [-7.8, 5.86, 9.83], [-3.44, 6.52, 10.02], [-5.6, 4.09, 10.25], [-2.21, 3.1, 10.44], [-3.43, 10.79, 10.76], [-3.7, 4.56, 10.88], [-1.58, 7.26, 11.04], [2.29, 7.73, 11.16], [-3.08, 8.71, 11.48], [0.3, 7.68, 11.68], [-4.97, 11.99, 11.89], [-4.71, 5.98, 12.14], [-4.2, 3.53, 12.6], [-2.83, 10.95, 12.85], [-1.96, 1.9, 13.08], [-1.65, 7.53, 13.26], [0.25, 8.5, 13.63], [-3.14, 8.99, 13.71], [-5.16, 4.95, 13.86], [-4.37, 12.15, 13.94], [-6.65, 6.42, 14.3], [-3.26, 5.34, 14.48], [-1.29, 9.7, 14.71], [-4.1, 10.42, 14.97], [-3.59, 7.94, 15.41], [0.85, 8.66, 15.67], [-8.61, 6.31, 15.89], [-5.22, 5.24, 16.07], [-3.32, 6.2, 16.44], [-6.71, 6.7, 16.52], [-1.48, 2.66, 16.67], [-0.69, 9.86, 16.75], [-2.97, 4.12, 17.12], [-2.66, 9.75, 17.3], [2.4, 7.41, 17.52], [-0.42, 8.12, 17.78], [-7.17, 5.65, 18.22], [-5.8, 13.07, 18.48], [-4.93, 4.02, 18.71], [-1.54, 2.94, 18.89], [-2.72, 10.62, 19.25], [-3.03, 4.4, 19.33], [-0.88, 7.07, 19.48], [-1.18, 0.86, 19.56], [-2.36, 8.53, 19.93], [1.03, 7.46, 20.11], [-4.26, 11.82, 20.34], [-3.99, 5.83, 20.59], [-3.5, 3.36, 21.02], [-2.11, 10.79, 21.27], [-1.24, 1.72, 21.52], [-0.93, 7.34, 21.7], [0.97, 8.33, 22.04], [-2.42, 8.8, 22.11], [-4.47, 4.79, 22.28], [-7.85, 5.28, 22.4], [-5.96, 6.25, 22.73], [-2.56, 5.14, 22.95], [-0.59, 9.53, 23.14], [-3.37, 10.22, 23.36], [-2.84, 7.73, 23.78], [-2.62, 1.79, 24.05], [-7.88, 6.06, 24.44], [-4.58, 5.06, 24.51], [-5.73, 12.72, 24.92], [-5.98, 6.63, 24.93], [-3.78, 9.15, 25.03], [-4.23, 2.98, 25.15], [-2.39, 3.93, 25.66], [-2.01, 9.53, 25.87], [3.12, 7.27, 25.94], [0.38, 8.05, 26.22], [-6.64, 10.24, 37.67], [0.93, 2.98, 35.87], [-6.64, 10.25, 33.95], [0.98, 2.98, 32.07], [-6.53, 10.33, 30.06], [1.19, 2.87, 28.29], [-3.2, 8.0, 37.67], [-5.96, 7.45, 35.87], [-3.19, 8.02, 33.95], [-6.03, 7.46, 32.05], [-3.28, 8.11, 30.42], [-5.68, 7.46, 28.28], [0.25, 5.77, 37.67], [-2.52, 5.21, 35.87], [0.25, 5.78, 33.95], [-2.57, 5.24, 32.0], [0.09, 5.66, 30.02], [-2.49, 4.51, 28.19], [-8.73, 6.88, 37.67], [3.02, 6.33, 35.87], [-8.73, 6.9, 33.95], [3.03, 6.3, 32.07], [-8.78, 6.85, 30.12], [2.85, 6.56, 28.31], [-5.29, 4.65, 37.67], [-3.87, 10.8, 35.87], [-5.28, 4.66, 33.95], [-3.87, 10.84, 32.01], [-5.37, 4.46, 29.86], [-4.09, 11.13, 28.0], [-1.84, 2.41, 37.67], [-0.43, 8.57, 35.87], [-1.84, 2.43, 33.95], [-0.36, 8.55, 31.95], [-1.65, 2.38, 30.33], [-1.13, 8.19, 28.04]], "largest_force_eV_per_A": 0.061}, "run_times": ["structure search with the learned potential PET-MAD and D3 (204 atoms): 482 s on 16 vCPUs (AMD EPYC).", "r²SCAN+rVV10 potentials and edges of a bulk crystal in our DFT code (12 atoms): 13 s on 16 vCPUs (AMD EPYC).", "HSE06 band edges of a bulk crystal in our DFT code (12 atoms): 9 s on 16 vCPUs (AMD EPYC).", "r²SCAN+rVV10 relaxation of a slab in our DFT code, 4 runs (168 to 204 atoms): 607 to 3,778 s each on 16 vCPUs (Intel Xeon).", "r²SCAN+rVV10 single point of a slab in our DFT code, 2 runs (204 atoms): 644 to 725 s each on 60 vCPUs (Intel Xeon).", "r²SCAN+rVV10 single point of a slab in our DFT code (168 atoms): 492 s on 16 vCPUs (Intel Xeon).", "r²SCAN+rVV10 relaxation of a slab in our DFT code, 2 runs (36 atoms): 128 to 233 s each on 16 vCPUs (Intel Xeon).", "r²SCAN+rVV10 single point of a slab in our DFT code, 2 runs (36 atoms): 322 to 349 s each on 16 vCPUs (Intel Xeon)."]}